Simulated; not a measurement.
{"property": "segregation of a dopant, solute or vacancy to a planar fault", "host": "Mo", "host_structure": "bcc", "fault": "top of the slip by 1/2[1 -1 1] on (1 1 0)", "guest": "Fe on a site of Mo", "series": ["Guests on sites of Mo at the top of the slip by 1/2[1 -1 1] on (1 1 0) in bcc Mo"], "definition": "A segregation energy is that of the cell with the guest at a site, less that with it at the reference, 10.1 Å from the fault's middle. A negative one means that the fault binds the guest. The crystal has slipped by 0.50 of the vector, where its energy is highest, so a negative one lowers the barrier to slip.", "method": "r²SCAN, with plane waves and PAW, in a fixed periodic cell of 120 sites, in which the faults lie 22 Å apart and the guest 8.9 Å from its images. The learned potential PET-MAD, which knows no charge, relaxed 15 starts, with the guest or its neighbours pushed off each site. r²SCAN relaxed every atom, from each ideal site, keeping each start's symmetry, with each atomic plane's centre held sideways. The plane waves faded out smoothly about a cutoff of 510 eV, with Gaussian smearing of 0.2 eV, and energies are taken to zero width. It was relaxed on 4×3×1 k-points, and its energy is on 7×6×2 (generalised). The DFT code's search for lower electronic states ran on each final structure, on the coarser mesh, and included magnetic ones. PBEsol and RPBE repeated the main sites as single points on r²SCAN's structures, at 390 and 390 eV. The structures were scaled by 0.993 for PBEsol and 1.008 for RPBE, which brings the pure host to that functional's own volume. There is no spin–orbit coupling, and no vibration or temperature. Neighbours are listed out to 3.33 Å, or to 1.22 times the nearest one's distance if that is more.", "known_errors": "These segregation energies haven't been checked against measurements. Wider or longer cells, or denser k-meshes, moved the energies of ten substitutional solutes in nonmagnetic elemental metals by 0.005 eV (5%) on average, and at most by 0.02. Larger cells weren't tried in compounds. A search with three times the starts and no symmetry changed one of 13 cases drawn at random, none of them an interstitial, by over 0.01 eV. That was Ni in TiN, by 0.06, which can leave its site in several directions. A metal's expansion is an estimate, corrected by the finer mesh's stress and a guessed stiffness, and can differ by 0.05 Å from its relaxed structure's.", "segregation_energy_on_the_site_nearest_the_fault's_middle_eV": {"r2SCAN": -0.393, "PBEsol": -0.394, "RPBE": -0.364}, "agreement": "The methods agree on the sign. They span 0.03, or 8% of their mean size.", "sites": [{"height_ang": -1.21, "segregation_energy_eV": {"r2SCAN": -0.393, "PBEsol": -0.394, "RPBE": -0.364}, "r2SCAN": {"without_the_guest": {"neighbours_ang": "2 Mo at 2.723, 4 Mo at 2.729, 2 Mo at 2.787, 2 Mo at 3.145, 2 Mo at 3.151", "bader_charge_e": -0.01}, "neighbours_ang": "2 Mo at 2.692, 2 Mo at 2.706, 2 Mo at 2.719, 1 Mo at 2.740, 1 Mo at 2.747, 2 Mo at 3.086, 2 Mo at 3.099", "move_off_the_site_ang": 0.04, "bader_charge_e": -0.05, "moment_muB": 2.82, "segregation_on_the_coarser_mesh_eV": -0.408}}, {"height_ang": -3.44, "segregation_energy_eV": {"r2SCAN": -0.012, "PBEsol": -0.032, "RPBE": -0.021}, "r2SCAN": {"without_the_guest": {"neighbours_ang": "4 Mo at 2.723, 4 Mo at 2.729, 4 Mo at 3.146, 2 Mo at 3.151", "bader_charge_e": 0.0}, "neighbours_ang": "2 Mo at 2.713, 2 Mo at 2.722, 4 Mo at 2.730, 2 Mo at 3.093, 2 Mo at 3.109, 2 Mo at 3.124", "move_off_the_site_ang": 0.01, "bader_charge_e": -0.01, "moment_muB": 2.8, "segregation_on_the_coarser_mesh_eV": -0.022}}, {"height_ang": -5.66, "segregation_energy_eV": {"r2SCAN": 0.031}, "r2SCAN": {"without_the_guest": {"neighbours_ang": "2 Mo at 2.723, 6 Mo at 2.729, 2 Mo at 3.146, 4 Mo at 3.152", "bader_charge_e": 0.0}, "neighbours_ang": "4 Mo at 2.723, 4 Mo at 2.730, 4 Mo at 3.111, 2 Mo at 3.123", "move_off_the_site_ang": 0.01, "bader_charge_e": 0.01, "moment_muB": 2.88, "segregation_on_the_coarser_mesh_eV": 0.027}}, {"height_ang": -7.89, "segregation_energy_eV": {"r2SCAN": 0.004}, "r2SCAN": {"without_the_guest": {"neighbours_ang": "8 Mo at 2.729, 6 Mo at 3.151", "bader_charge_e": 0.0}, "neighbours_ang": "6 Mo at 2.727, 2 Mo at 2.731, 4 Mo at 3.115, 2 Mo at 3.122", "move_off_the_site_ang": 0.0, "bader_charge_e": 0.01, "moment_muB": 2.89, "segregation_on_the_coarser_mesh_eV": -0.003}}, {"height_ang": -10.11, "role": "the reference", "stands_at_eV": 0.0, "r2SCAN": {"without_the_guest": {"neighbours_ang": "8 Mo at 2.729, 6 Mo at 3.151", "bader_charge_e": 0.0}, "neighbours_ang": "6 Mo at 2.727, 2 Mo at 2.731, 4 Mo at 3.115, 2 Mo at 3.122", "move_off_the_site_ang": 0.0, "bader_charge_e": 0.01, "moment_muB": 2.89}}], "change_in_the_fault's_energy_for_each_percent_of_those_sites_mJ_per_m2": {"about": "It's an estimate for dilute guests spread at random, with no segregation. One part sums the energies on the 6 atomic planes of Mo nearest the fault, and is uncertain by about 0.7, from the reference alone. The other is from the fault's own stress, as each per cent changes the lattice by −0.059%, taken as alike along all axes.", "r2SCAN": -18.3, "its_parts": {"from_the_sites": -17.1, "from_the_lattice": -1.3}}, "relaxation_volume_at_the_reference_from_the_cell's_pressure_r2SCAN_ang3": -2.8, "clean_fault_r2SCAN": {"energy_mJ_per_m2": 1555, "expansion_along_the_normal_ang": 0.18, "volume_for_each_site_ang3": 15.77}, "perfect_crystal_r2SCAN": {"space_group": "Im-3m (229)", "unstrained_cell_to_which_the_indices_refer": {"a_ang": 3.151, "b_ang": 3.151, "c_ang": 3.151, "alpha": 90.0, "beta": 90.0, "gamma": 90.0}, "bulk_modulus_at_fixed_shape_and_sites_GPa": 272}, "structures_r2SCAN": {"about": "The atoms are those nearest the guest, in Å from it, with z along the fault's normal.", "cell_ang": [[7.277, -5.145, 0.0], [1.819, 10.291, 0.0], [0.455, -1.286, 22.457]], "at_a_height_of_-1.21_ang": ["Fe 0.000 0.000 0.000", "Mo -0.916 -1.289 -2.178", "Mo 0.910 1.293 -2.178", "Mo 2.703 0.000 0.056", "Mo -2.707 0.003 0.058", "Mo 0.914 -2.559 0.046", "Mo -0.920 2.559 0.048", "Mo 1.343 -0.016 2.389", "Mo -1.351 0.024 2.391", "Mo 1.795 -1.269 -2.162", "Mo -1.799 1.272 -2.162", "Mo -1.788 -2.530 0.043", "Mo 1.782 2.536 0.042", "Mo -0.467 -2.593 2.483", "Mo 0.461 2.599 2.483", "Mo 2.268 -2.556 2.458", "Mo -2.273 2.561 2.460", "Mo -0.002 0.002 -4.402", "Mo 0.001 -3.858 -2.170", "Mo 3.638 1.285 -2.170", "Mo -0.007 3.862 -2.170", "Mo -3.644 -1.281 -2.171", "Mo 3.637 -2.570 0.028", "Mo 3.180 2.571 2.463", "Mo 4.089 0.005 2.469", "Mo -3.183 -2.571 2.465", "Mo 0.449 -1.278 4.669", "Mo -0.455 1.281 4.669"], "at_the_reference": ["Fe 0.000 0.000 0.000", "Mo 0.910 1.286 2.224", "Mo -0.911 -1.287 2.225", "Mo 0.910 1.287 -2.226", "Mo -0.912 2.571 0.002", "Mo -0.912 -1.289 -2.225", "Mo 0.911 -2.572 0.001", "Mo 2.730 -0.002 0.000", "Mo -2.731 0.000 0.001", "Mo -1.800 1.272 -2.201", "Mo -1.800 1.272 2.202", "Mo 1.799 -1.274 2.202", "Mo 1.799 -1.274 -2.202", "Mo 1.802 2.548 0.000", "Mo -1.802 -2.550 0.001", "Mo 0.000 -0.001 -4.449", "Mo -0.001 -0.001 4.453", "Mo -0.002 3.858 -2.223", "Mo 3.638 1.284 -2.224", "Mo 3.639 1.284 2.224", "Mo -0.002 3.858 2.223", "Mo -3.639 -1.285 -2.223", "Mo 0.002 -3.859 -2.223", "Mo 0.002 -3.860 2.223", "Mo -3.639 -1.285 2.224", "Mo 3.638 -2.573 0.001"]}, "run_times": ["r²SCAN relaxation of the perfect crystal, in the DFT code (1 atoms): 13 s on 8 vCPUs (AMD EPYC).", "r²SCAN single points of the perfect crystal, in the DFT code (10 atoms): 82 s on 8 vCPUs (AMD EPYC).", "r²SCAN relaxations and single points along a slip, in the DFT code (10 atoms): 1,217 s on 16 vCPUs (AMD EPYC).", "a search of a guest's sites and forms on the learned potential PET-MAD (120 atoms): 52 s on 16 vCPUs (AMD EPYC).", "r²SCAN runs of the wide cell without a guest, in the DFT code, 2 runs (120 atoms): 453 to 1,211 s each on 16 vCPUs (AMD EPYC).", "r²SCAN relaxation and single point of a guest at one site, in the DFT code, 3 runs (120 atoms): 1,684 to 2,302 s each on 32 vCPUs (AMD EPYC).", "r²SCAN relaxation and single point of a guest at one site, in the DFT code, 2 runs (120 atoms): 99 to 105 s each on one H200.", "PBEsol search for the perfect crystal's volume, in the DFT code (1 atoms): 5 s on 8 vCPUs (AMD EPYC).", "PBEsol single points on r²SCAN's structures, in the DFT code, 3 runs (120 atoms): 654 to 742 s each on 32 vCPUs (AMD EPYC).", "RPBE search for the perfect crystal's volume, in the DFT code (1 atoms): 6 s on 8 vCPUs (AMD EPYC).", "RPBE single points on r²SCAN's structures, in the DFT code, 3 runs (120 atoms): 634 to 880 s each on 32 vCPUs (AMD EPYC, Intel Xeon)."]}